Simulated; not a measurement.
{"property": "local vibrational modes of a defect", "host": "hafnon, HfSiO₄", "formula": "HfSiO4", "defect": "Si on a site of Hf paired with a vacancy of O", "symbol": "Si_Hf–v_O", "charge": "-1", "space_group_of_the_host": "I4_1/amd", "series": ["Local modes of Si on a site of Hf paired with another defect, in hafnon, HfSiO₄", "Local modes of Si_Hf–v_O in hafnon, HfSiO₄, by charge", "Local modes of Si_Hf–v_O(-1) across hosts"], "method": "Every value is calculated by DFT, and not measured, in the plane-wave PAW program VASP 6.6.1, and is in the meta-GGA r²SCAN unless it's under another method's name. The cell has 96 sites, on the lattice of r²SCAN in our DFT code, with one mean-value k-point, a cutoff of 500 eV and the PAW files Hf_sv_GW, O_GW_new and Si. Its charge has a uniform background, and its forces no correction for that. Each run began with a rough one in PBEsol, from neutral atoms, whose mismatch in charge can set off a BRMIX warning there. The form and spin that it starts from were the lowest at this charge in HSE06, in a search of many sites, shapes and spins in our DFT code, on an earlier build, in which this charge is stable for some Fermi levels. That leaves out states whose carrier spreads into the host's bands. Such a search misses a lower form in about 4% of cases. r²SCAN relaxed that start, and moved the light atom (Si#1) by ±0.02 Å along three axes. The other force constants began as the perfect supercell's in r²SCAN, with guessed springs for new bonds. Those that a local mode needs were then calculated, by further moves along it, until at least 95% of it lay along calculated moves. That analysis is by our own code. To compare methods, the screened hybrid HSE06 and the GGAs PBEsol and RPBE were each set to relax the defect in that cell, and to move one light atom there along its stiffest axis. All keep that one lattice. Each method's own would change its values. There is no dispersion term, spin–orbit coupling, temperature or zero-point expansion of the lattice.", "lab_check": "For modes of heavier atoms, r²SCAN passed a check against 45 measured lines in semiconductors, with none in an oxide. It found no mode for one. Its harmonic values of the rest were 2.0% off on average and 9% at worst, and its changes between defects in one host were 8% off, with the right sign in 269 of the 270 that were over 3%. HSE06 was about 2% off, and PBEsol and RPBE 3 to 4% too low. Over both H and heavier atoms, 45 isotope shifts were 4.6% off. Most of the measured lines were read in abstracts, reviews and tables, and no mode in a gap of the host's bands was among them.", "known_error": "In 95 defects in oxides, nitrides and other crystals with wide gaps, a cell of about twice this size changed local modes by 0.5% on average and 2.6% at most, but for one that relaxed otherwise. A 2×2×2 k-mesh changed those of about 120 defects by 0.2% on average and 3% at most. Harder PAW files at 950 eV changed 115 defects' modes by 0.5% on average and 7% at most. Moving every atom changed three defects' by at most 0.2%. A mode near a band's edge can count as local in one cell and not in another, and one can be missed if it's weakly localised, above all in a gap, or if it lies mostly on a displaced neighbour. Under 1,000 cm⁻¹ HSE06's values, which come from its forces, are now and then rough. ", "definitions": "A local mode here lies outside the perfect crystal's phonon bands (over 1% above their top, or in a gap and 2.5% clear of them), and has at least 30% of its kinetic energy on the light atoms and their neighbours. The defect's other atoms may have modes of their own, which are given apart, and only where they were calculated and lie over 2% above the bands. The point group is that of the atoms within about 3 Å of the defect, to 0.05 Å. Modes that it makes degenerate are given as one, at their mean, since the cell's shape and its k-points can split them, and can lower the point group too. Wavenumbers are harmonic unless they're called anharmonic, and are for each element's commonest isotope. Whether a mode shows in infrared absorption or Raman scattering isn't calculated. A light atom's force constants and own wavenumbers are with every other atom held, along its three principal axes, and aren't lines of a spectrum. Its quartiles are those of the wavenumbers among which its kinetic energy along that axis is shared once all atoms move. Inside the host's bands these are rough, since they rest mostly on the perfect crystal's force constants, and are no sharp lines. A small v is a vacancy.", "notes": ["RPBE has no values, as by our test it relaxed to another structure, or put the unpaired electrons elsewhere."], "structure_in_r²SCAN": {"shape": "One Si lies 0.57 Å from an 8-fold site of Hf, with 3 O at 1.73 to 1.76 Å. A 3-fold site of O is empty, 2.60 Å from the Si.", "point_group": "C1", "atoms_Å": {"Si#1": "0.000 0.000 0.000", "O#2": "-1.598 -0.184 0.633", "O#3": "0.266 1.717 -0.167", "O#4": "-0.717 -0.224 -1.595"}, "largest_force_left_eV/Å": 0.01}, "electrons_in_r²SCAN": {"net_spin_μB": 1, "moments_in_the_atoms'_spheres_μB": {"Si#1": 0.39}, "least_gap_within_one_spin_at_the_k_point_eV": 2.65, "energies_of_other_net_spins_above_it_unrelaxed_eV": {"3 μB": 3.23}}, "top_of_the_host's_phonon_bands_in_r²SCAN": "1117 cm⁻¹, from the force constants of a perfect cell of 180 sites. Those lack the long-range field of the longest longitudinal optical waves, which may lie higher, or in a gap. Without that field a gap among the optical bands can also close, and a mode in it then isn't listed.", "local_modes": "In r²SCAN none was found about Si#1, whose motion is shared among the host's own modes, or only weakly localised.", "light_atoms_in_r²SCAN": [{"atom": "Si#1", "neighbours_Å": {"O#2": 1.728, "O#3": 1.745, "O#4": 1.763}, "principal_axes": [{"axis": "0.84 0.53 -0.15", "force_constant_eV/Å²": 21.4, "own_wavenumber_cm⁻¹": 456, "quartiles_cm⁻¹": [290, 430, 520]}, {"axis": "0.25 -0.12 0.96", "force_constant_eV/Å²": 18.5, "own_wavenumber_cm⁻¹": 424, "quartiles_cm⁻¹": [240, 330, 550]}, {"axis": "0.49 -0.84 -0.23", "force_constant_eV/Å²": 13.5, "own_wavenumber_cm⁻¹": 363, "quartiles_cm⁻¹": [130, 290, 430]}]}], "own_wavenumber_of_Si#1_along_its_stiffest_axis": {"by_method_cm⁻¹": {"r²SCAN": 456, "HSE06": 470, "PBEsol": 369}, "methods'_range_as_%_of_their_mean": 23.5}, "bonds_by_method_Å": {"mean from Si#1 to O#2, O#3 and O#4": {"r²SCAN": 1.746, "HSE06": 1.737, "PBEsol": 1.802}}, "host_crystal": {"primitive_cell_Å": ["3.2906 3.2906 2.9854", "-3.2906 -3.2906 2.9854", "3.2906 -3.2906 -2.9854"], "supercell_matrices": {"96 sites": [[-2, 0, 0], [0, 0, -2], [-2, -2, -2]]}}, "run_times": ["r²SCAN relaxation, force constants and local modes, in VASP, in the small cell (95 atoms): 5,920 s on 16 vCPUs (AMD EPYC).", "HSE06 relaxation and displacements, in VASP, in the small cell (95 atoms): 5,092 s on 32 vCPUs (Intel Xeon).", "PBEsol relaxation and displacements, in VASP, in the small cell (95 atoms): 2,633 s on 16 vCPUs (Intel Xeon).", "RPBE relaxation and displacements, in VASP, in the small cell (95 atoms): 1,542 s on 16 vCPUs (Intel Xeon).", "r²SCAN single point at another spin, in VASP, in the small cell (95 atoms): 221 s on 16 vCPUs (AMD EPYC)."]}